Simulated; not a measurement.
{"film": "amorphous Ga–Zn oxide (Ga:Zn = 1:1)", "defect": "an oxygen vacancy", "series": "Oxygen vacancies in amorphous Ga–Zn oxide (Ga:Zn = 1:1), from site to site", "method": "Plane-wave PAW DFT in our DFT code, at the one k-point (¼, ¼, ¼) and at the film's own fixed lattice. r²SCAN found the structures, with the middle of a smooth cutoff at 330 eV in the searches and then at 540 eV. HSE06, DD-PBE0 and HISS are single points at those structures, at 510 eV. DD-PBE0 has 1/ε∞ = 0.306 of exact exchange, by the film's calculated ε∞, and HISS is a double range-separated hybrid. An even number of electrons was relaxed without spin, and then tested for a lower magnetic state in r²SCAN, but in the hybrids only at saddles with a narrow gap. \"HSE06, relaxed\" is no single point, but has each structure converged again in HSE06. At each charge DFT relaxed starting structures about the site, and for a full shell that stayed there a learned potential proposed more. The lowest form at the site was taken, which needn't be the lowest in the cell. Where hops were searched, it then settled, step by step, into any lower minimum that it reaches with its electrons kept, either over less than 0.2 eV or, if that minimum is no hop away, by a way no higher than its lowest hop. Values are for the settled form unless they say otherwise. A vacancy lies at that O site of the perfect film which is left over when all O are matched to those by the least movement, so it can move while trapped electrons stay on some of the same metals. An ionised one often settles at another site, and its main level then includes that move. Annealing, which wasn't done, would let an ionised one find lower sites and the glass close up further about it, and so raise its levels. A hop moves an O or H by over 1.5 Å to another site, or changes what an H is bonded to. It keeps any trapped electrons at every minimum and saddle on its way, and in r²SCAN has a barrier back of at least 0.15 eV. Its barrier is r²SCAN's highest saddle over the start, with no zero-point energy or correction for images. Where it has several, those within 0.1 eV of that one were tested too, and some lower ones, as where its prefactor is large. Its rate adds the waiting time over any of them that lengthens the wait by a quarter or more in some method. An untested one may still be the slowest. A rate is along that one way, and counts no time in any minimum but the start. A hop's end may fall further. A single hop may be undone, so these aren't the activation energies of diffusion. Climbing-image nudged elastic bands (NEBs) ran towards the likeliest neighbouring minima. A saddle was sought at each hump, and any that converged was relaxed down both sides, until saddles, or NEBs with no hump, joined the two ends, or a few rounds had run. The lowest hops found are given, with each sort of end in turn. Rates are from harmonic transition-state theory with quantum modes and no thermal expansion, times Skodje and Truhlar's tunnelling factor for a parabolic barrier. A prefactor is one saddle's rate divided by exp(−barrier/kT), so it includes the zero-point energy, which the barrier leaves out. Every method's rate has r²SCAN's prefactor, in which any other mode within 15 cm⁻¹ of zero counts as 15. The modes are the whole cell's, at the lower cutoff. Structures and charges are r²SCAN's. In, Ga and Zn count as bonded to O within 2.65, 2.35 and 2.5 Å, and to H within 2.45, 2.2 and 2.25. A bond to O is broken or made if it passes that by 0.15 Å on both sides. Coordinates are in Å from the O, the vacant site, the H or the middle of two H.", "film's_making": "The film is modelled by 8 cubic, periodic and stoichiometric cells of 162 atoms, with no surface and no hydrogen of their own. A learned potential cooled each from a melt, at 10 K/ps from 1,900 to 700 K, at no pressure. r²SCAN relaxed the cells to zero pressure, though a cube keeps a shear stress of about 1 GPa, and aged them: it put a vacancy (neutral, and +2) or a proton at each O, or a hydride beside each metal atom, relaxed, undid that and relaxed again, and kept any form that was over 0.04 eV lower with no O–O or metal–metal bond. A wider search can still find lower ones. A sputtered or ALD film isn't made so, and its structure may differ.", "known_errors": "At 34 sites r²SCAN's search was repeated with twice the effort and another seed. Of their 50 lowest barriers, 37 stayed within 0.05 eV. The rest moved by a median of 24%, and three several-fold, mostly as the defect began in another form. At the full cutoff and with opposite finite differences, 12 hops' r²SCAN prefactors moved by 0.08 of a decade (root mean square; 20%), but the harmonic approximation itself wasn't tested. Converged again in cells eight times as large, in r²SCAN at the lower cutoff, 61 barriers moved by 0.10 eV (root mean square; 12% of their mean), and most where the defect rearranges the film widely. Nine more had saddles whose filled level lay over r²SCAN's conduction edge or within 0.3 eV of it, and at least four of those ionised. Even with their electrons kept at the defect, the nine fell by 25% on average (17% in HSE06 at those structures), and two by over 75%. At the same structures, 31 r²SCAN barriers differed in VASP by 0.05 eV (root mean square; 6%). Against the RPA at the same structures, 36 barriers of defects with H were on average 12% lower in r²SCAN, and 7 to 8% in HSE06 and DD-PBE0, while HISS's scattered by 12%. For 24 of bare vacancies, the root mean square difference was 5% in HSE06 and DD-PBE0, 10% in r²SCAN and 14% in HISS. ", "lab_check": "We found no measured barrier or rate that is known to be this defect's, so these values are unchecked. Models of films' anneals and transistors' drift that were built on like calculations have missed their tests against measurements.", "cell": {"atoms": "Ga36 Zn36 O90", "side_Å": 12.65, "film's_density_g/cm³": 5.17}, "site": "cell 8, site 152 (Ga2Zn), an O that was chosen at random, apart from its cell's others", "charges": [{"charge": "+2", "start": {"vacant_O_site_in_the_perfect_film,_which_isn't_the_chosen_one": {"its_metals_(and_how_many_O_each_has)": "Zn at 1.91 Å (4 O), Ga at 1.93 Å (5 O), Ga at 2.05 Å (5 O), Zn at 2.25 Å (5 O)", "Bader_charge_e": -1.32, "electron's_potential_energy_over_the_mean_at_O_eV": 0.75}}, "search": "29 relaxations at neighbouring places, 84 NEBs and 75 saddles", "hops": [{"hop": "the vacancy moves", "saddles_on_the_way": 4, "at_the_highest": "a rearrangement on the way", "film's_change": {"furthest_move": "O by 1.70 Å", "move_over_0.5_Å": "8 O, 3 Zn and 1 Ga", "bonds_broken": "3 Ga–O and 5 Zn–O", "bonds_made": "4 Zn–O"}, "saddle": {"its_unstable_mode_moves_most": "O", "moving_O's_metals": "Ga at 1.81 Å (4 O), Ga at 1.84 Å (4 O)", "atoms_within_3.5_Å_of_the_moving_O_xyz": "O 0.00 0.00 0.00; Ga 0.45 -1.60 0.73; Ga -1.50 0.22 -1.04; Ga 1.17 1.44 -1.69; O -0.50 1.13 -2.30; O 0.19 -1.24 2.55; Ga 1.18 2.01 1.65; O 1.84 2.20 -0.10; O 2.18 -2.06 0.23; Ga -1.12 0.06 2.82; O -0.59 -2.98 0.07; O -2.68 -1.27 -0.84; O -0.44 1.75 2.50; O -2.70 1.49 -0.47; O -2.68 -0.35 1.92; O 2.73 0.45 -1.97", "imaginary_wavenumber_cm⁻¹": 59}, "end": {"metals_about_the_emptied_site": "GaZn2"}, "end_over_the_start_eV": {"r²SCAN": 0.23, "HSE06": 0.23, "DD-PBE0": 0.24, "HISS": 0.16, "HSE06, relaxed": 0.22}, "barrier_eV": {"r²SCAN": 0.53, "HSE06": 0.57, "DD-PBE0": 0.61, "HISS": 0.58, "HSE06, relaxed": 0.57}, "barrier's_range_across_methods": {"eV": 0.08, "percent_of_their_mean": 14}, "zero-point_change_eV": -0.02, "other_saddles_that_slow_it": [{"over_r²SCAN's_highest_eV": {"r²SCAN": -0.04, "HSE06": -0.03, "DD-PBE0": -0.04, "HISS": -0.01}, "imaginary_wavenumber_cm⁻¹": 92, "zero-point_change_eV": -0.02, "prefactor_THz": {"100 °C": 13.0, "250 °C": 12.0, "400 °C": 12.0}}, {"over_r²SCAN's_highest_eV": {"r²SCAN": -0.07, "HSE06": -0.09, "DD-PBE0": -0.09, "HISS": -0.1}, "imaginary_wavenumber_cm⁻¹": 76, "zero-point_change_eV": -0.02, "prefactor_THz": {"100 °C": 37.0, "250 °C": 37.0, "400 °C": 37.0}}], "rates": {"100 °C": {"prefactor_THz": 44.0, "log10_of_the_rate_per_second": {"r²SCAN": 6.1, "HSE06": 5.5, "DD-PBE0": 5.0, "HISS": 5.2, "HSE06, relaxed": 5.6}, "range_in_decades": 1.1}, "250 °C": {"prefactor_THz": 44.0, "log10_of_the_rate_per_second": {"r²SCAN": 8.1, "HSE06": 7.7, "DD-PBE0": 7.3, "HISS": 7.4, "HSE06, relaxed": 7.7}, "range_in_decades": 0.8}, "400 °C": {"prefactor_THz": 43.0, "log10_of_the_rate_per_second": {"r²SCAN": 9.2, "HSE06": 8.8, "DD-PBE0": 8.6, "HISS": 8.6, "HSE06, relaxed": 8.9}, "range_in_decades": 0.6}}, "notes": ["Its rates count the other saddles given too, while the barrier and the prefactor beside them are those of r²SCAN's highest alone. A height over it is from single points at both saddles, as the search left them, with spin tested only at a narrow gap. Relaxed HSE06 takes HSE06's."]}, {"hop": "the vacancy moves", "saddles_on_the_way": 4, "at_the_highest": "a rearrangement on the way", "film's_change": {"furthest_move": "O by 1.66 Å", "move_over_0.5_Å": "5 O, 3 Zn and 2 Ga", "bonds_broken": "2 Ga–O and 5 Zn–O", "bonds_made": "2 Ga–O and 4 Zn–O"}, "saddle": {"its_unstable_mode_moves_most": "Ga", "moving_O's_metals": "Ga at 1.84 Å (4 O), Zn at 1.96 Å (4 O), Zn at 2.28 Å (4 O)", "atoms_within_3.5_Å_of_the_moving_O_xyz": "O 0.00 0.00 0.00; Ga -0.26 -1.39 -1.17; Zn -1.74 0.33 0.86; Zn 0.61 1.75 -1.33; Ga 1.03 -0.03 2.29; O -0.70 2.75 -0.44; O 1.99 1.34 1.58; O -1.43 -0.85 -2.57; O -1.33 -2.80 -0.65; O 1.54 -1.71 2.20; Ga 3.11 0.87 0.22; O 1.01 -2.48 -1.88; O -1.91 1.79 2.08; O 2.58 1.68 -1.35; O -3.33 0.66 -0.27; O 3.33 -0.99 -0.07; O -2.79 -1.29 1.65", "imaginary_wavenumber_cm⁻¹": 111}, "end": {"metals_about_the_emptied_site": "Ga2Zn2"}, "end_over_the_start_eV": {"r²SCAN": 0.52, "HSE06": 0.56, "DD-PBE0": 0.6, "HISS": 0.59, "HSE06, relaxed": 0.56}, "barrier_eV": {"r²SCAN": 0.67, "HSE06": 0.73, "DD-PBE0": 0.76, "HISS": 0.76, "HSE06, relaxed": 0.73}, "barrier's_range_across_methods": {"eV": 0.09, "percent_of_their_mean": 12}, "zero-point_change_eV": -0.01, "other_saddles_that_slow_it": [{"over_r²SCAN's_highest_eV": {"r²SCAN": -0.02, "HSE06": -0.01, "DD-PBE0": 0.0, "HISS": 0.03}, "imaginary_wavenumber_cm⁻¹": 115, "zero-point_change_eV": -0.03, "prefactor_THz": {"100 °C": 46.0, "250 °C": 42.0, "400 °C": 41.0}}], "rates": {"100 °C": {"prefactor_THz": 10.0, "log10_of_the_rate_per_second": {"r²SCAN": 3.8, "HSE06": 3.1, "DD-PBE0": 2.6, "HISS": 2.6, "HSE06, relaxed": 3.1}, "range_in_decades": 1.3}, "250 °C": {"prefactor_THz": 11.0, "log10_of_the_rate_per_second": {"r²SCAN": 6.5, "HSE06": 5.9, "DD-PBE0": 5.6, "HISS": 5.5, "HSE06, relaxed": 5.9}, "range_in_decades": 0.9}, "400 °C": {"prefactor_THz": 11.0, "log10_of_the_rate_per_second": {"r²SCAN": 7.9, "HSE06": 7.5, "DD-PBE0": 7.2, "HISS": 7.2, "HSE06, relaxed": 7.5}, "range_in_decades": 0.7}}, "notes": ["Its rates count the other saddle given too, while the barrier and the prefactor beside them are those of r²SCAN's highest alone. A height over it is from single points at both saddles, as the search left them, with spin tested only at a narrow gap. Relaxed HSE06 takes HSE06's."]}, {"hop": "the vacancy moves", "saddles_on_the_way": 5, "at_the_highest": "a rearrangement on the way", "film's_change": {"furthest_move": "O by 2.63 Å", "move_over_0.5_Å": "8 O, 3 Zn and 2 Ga", "bonds_broken": "4 Ga–O and 4 Zn–O", "bonds_made": "3 Ga–O and 3 Zn–O"}, "saddle": {"its_unstable_mode_moves_most": "O", "moving_O's_metals": "Ga at 1.82 Å (4 O), Zn at 2.01 Å (4 O), Ga at 2.26 Å (5 O)", "atoms_within_3.5_Å_of_the_moving_O_xyz": "O 0.00 0.00 0.00; Ga -1.66 -0.47 0.57; Zn 0.94 1.78 -0.10; Ga -0.82 0.50 -2.04; Ga 0.63 -2.27 0.77; O -2.40 -0.10 -1.08; O -1.25 -2.34 0.53; O 0.89 -0.33 -2.64; O -0.40 2.29 -1.69; O 2.63 1.09 -0.62; O 2.20 -1.43 1.34; O 0.08 3.03 1.04; O 1.14 -2.94 -0.87; O -2.58 -0.13 2.09; Ga 0.73 -2.15 -2.47; Zn -1.45 3.15 -0.08; Ga 2.61 0.34 -2.27", "imaginary_wavenumber_cm⁻¹": 110}, "end": {"metals_about_the_emptied_site": "Ga3"}, "end_over_the_start_eV": {"r²SCAN": 0.46, "HSE06": 0.5, "DD-PBE0": 0.5, "HISS": 0.43, "HSE06, relaxed": 0.5}, "barrier_eV": {"r²SCAN": 1.5, "HSE06": 1.62, "DD-PBE0": 1.71, "HISS": 1.79, "HSE06, relaxed": 1.62}, "barrier's_range_across_methods": {"eV": 0.29, "percent_of_their_mean": 18}, "zero-point_change_eV": -0.05, "rates": {"100 °C": {"prefactor_THz": 77.0, "log10_of_the_rate_per_second": {"r²SCAN": -6.3, "HSE06": -8.0, "DD-PBE0": -9.2, "HISS": -10.3, "HSE06, relaxed": -8.0}, "range_in_decades": 4.0}, "250 °C": {"prefactor_THz": 66.0, "log10_of_the_rate_per_second": {"r²SCAN": -0.6, "HSE06": -1.8, "DD-PBE0": -2.6, "HISS": -3.4, "HSE06, relaxed": -1.8}, "range_in_decades": 2.8}, "400 °C": {"prefactor_THz": 62.0, "log10_of_the_rate_per_second": {"r²SCAN": 2.6, "HSE06": 1.7, "DD-PBE0": 1.0, "HISS": 0.4, "HSE06, relaxed": 1.7}, "range_in_decades": 2.2}}}]}, {"charge": "0", "start": {"vacant_O_site_in_the_perfect_film": {"its_metals_(and_how_many_O_each_has)": "Ga at 1.84 Å (4 O), Ga at 1.86 Å (4 O), Zn at 1.94 Å (4 O)", "Bader_charge_e": -1.32, "electron's_potential_energy_over_the_mean_at_O_eV": 0.06}, "trapped_electrons": {"in_a_bond_whose_level_is_mixed_with_r²SCAN's_highest_valence_state,_or_lies_under_it": "Ga with 3 O (and gains 0.73 e), Zn with 3 O (and gains 0.46 e)", "closest_of_those_metals": "Ga–Zn at 2.39 Å, against 3.38 in the perfect film"}}, "search": "12 relaxations at neighbouring places, 12 NEBs and 15 saddles", "ionising": "It can give electrons to the conduction band. In r²SCAN the lowest such way found has its top 1.74 eV over the start. That is only an upper bound, and has no rate, since the band lies well over its true edge at this k-point. That way is lower than any hop that was found at this charge, so in r²SCAN it would probably ionise first.", "hops": [{"hop": "the vacancy moves", "saddles_on_the_way": 1, "film's_change": {"furthest_move": "O by 1.73 Å", "move_over_0.5_Å": "1 O and 1 Ga", "bonds_broken": "2 Zn–O", "bonds_made": "1 Zn–O"}, "saddle": {"its_unstable_mode_moves_most": "O", "moving_O's_metals": "Ga at 1.84 Å (3 O), Ga at 1.87 Å (4 O), Zn at 2.24 Å (4 O)", "atoms_within_3.5_Å_of_the_moving_O_xyz": "O 0.00 0.00 0.00; Ga -1.11 0.14 1.47; Ga 0.88 -0.70 -1.49; Zn 1.38 -0.69 1.62; Zn -1.80 0.05 -2.09; Zn 0.04 2.08 -1.95; O 1.87 0.84 -2.04; O -1.39 1.94 1.65; O 2.78 0.40 0.95; O 1.88 -2.12 -1.06; O -0.35 -1.08 -2.81; O -2.67 -0.68 1.29; O 0.85 2.92 -0.25; Zn 2.49 1.74 -0.35; Ga 0.12 3.00 1.51; O -0.59 -3.26 -0.65", "imaginary_wavenumber_cm⁻¹": 276}, "end": {"trapped_electrons": {"in_a_bond_whose_level_is_mixed_with_r²SCAN's_highest_valence_state,_or_lies_under_it": "Ga with 3 O (and gains 0.61 e), Zn with 3 O (and gains 0.47 e)", "closest_of_those_metals": "Ga–Zn at 2.44 Å, against 2.91 in the perfect film"}, "metals_about_the_emptied_site": "GaZn2"}, "end_over_the_start_eV": {"r²SCAN": 0.22, "HSE06": 0.2, "DD-PBE0": 0.2, "HISS": 0.18, "HSE06, relaxed": 0.2}, "barrier_eV": {"r²SCAN": 2.22, "HSE06": 2.41, "DD-PBE0": 2.51, "HISS": 2.64, "HSE06, relaxed": 2.38}, "barrier's_range_across_methods": {"eV": 0.41, "percent_of_their_mean": 17}, "zero-point_change_eV": -0.06, "rates": {"100 °C": {"prefactor_THz": 650.0, "log10_of_the_rate_per_second": {"r²SCAN": -15.2, "HSE06": -17.8, "DD-PBE0": -19.0, "HISS": -20.8, "HSE06, relaxed": -17.3}, "range_in_decades": 5.6}, "250 °C": {"prefactor_THz": 550.0, "log10_of_the_rate_per_second": {"r²SCAN": -6.7, "HSE06": -8.5, "DD-PBE0": -9.4, "HISS": -10.7, "HSE06, relaxed": -8.2}, "range_in_decades": 4.0}, "400 °C": {"prefactor_THz": 520.0, "log10_of_the_rate_per_second": {"r²SCAN": -1.9, "HSE06": -3.3, "DD-PBE0": -4.0, "HISS": -5.0, "HSE06, relaxed": -3.1}, "range_in_decades": 3.1}}, "notes": ["At the saddle, in r²SCAN, HSE06, DD-PBE0, HISS and relaxed HSE06, two electrons are unpaired, though the structure was found without spin."]}]}], "note_on_the_runs": "A run of rough relaxations has up to four, with the time of all and the steps of the longest.", "run_times": ["rough r²SCAN relaxations of a search, in our DFT code, 13 runs (161 atoms): 249 to 2,016 s each on 4 vCPUs (AMD EPYC, Intel Xeon).", "rough r²SCAN bands, with their saddles and descents, in our DFT code, 91 runs (161 atoms): 159 to 4,486 s each on 4 vCPUs (AMD EPYC, Intel Xeon).", "rough r²SCAN bands, with their saddles and descents, in our DFT code, 5 runs (161 atoms): 21 to 37 s each on one H100.", "r²SCAN saddle search and single point, in our DFT code, 5 runs (161 atoms): 173 to 1,145 s each on 8 vCPUs (AMD EPYC, Intel Xeon).", "single points in HSE06, DD-PBE0, HISS, with the search for lower states, in our DFT code, 5 runs (161 atoms): 38 to 65 s each on one H100.", "HSE06 saddle search and single point, in our DFT code, 2 runs (161 atoms): 24 to 26 s each on one H100.", "r²SCAN relaxation and single point, in our DFT code, 4 runs (161 atoms): 140 to 227 s each on 8 vCPUs (AMD EPYC, Intel Xeon).", "HSE06 relaxation and single point, in our DFT code, 2 runs (161 atoms): 21 to 22 s each on one H100.", "the whole cell's rough r²SCAN force constants, by finite differences, in our DFT code, 8 runs (161 atoms): 144 to 191 s each on one H100.", "single points in HSE06, DD-PBE0, HISS, with the search for lower states, in our DFT code, 3 runs (161 atoms): 656 to 15,273 s each on 16 vCPUs (AMD EPYC, Intel Xeon).", "HSE06 relaxation and single point, in our DFT code, 2 runs (161 atoms): 360 to 765 s each on 16 vCPUs (AMD EPYC, Intel Xeon).", "HSE06 saddle search and single point, in our DFT code, 2 runs (161 atoms): 562 to 9,393 s each on 16 vCPUs (AMD EPYC, Intel Xeon).", "the whole cell's rough r²SCAN force constants, by finite differences, in our DFT code, 2 runs (161 atoms): 2,940 to 3,828 s each on 16 vCPUs (AMD EPYC, Intel Xeon).", "single points in r²SCAN, HSE06, DD-PBE0, HISS, with the search for lower states, in our DFT code, 7 runs (161 atoms): 38 to 44 s each on one H100."]}